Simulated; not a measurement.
{"material": "I4₁/a SrMoO₄(001) on F-43m GaAs(100)", "family": "junctions of semiconductors and insulators", "design": {"substrate": "GaAs", "film": "SrMoO4", "fit": 1}, "method": "One abrupt interface between two stoichiometric slabs in vacuum, at 0 K, with the film strained to the substrate. Indices are on the axes of each space group's standard setting. Each crystal was relaxed beforehand in r²SCAN+rVV10 in VASP. The learned potential PET-MAD ranked its faces and endings, and with D3 chose the arrangement, and but for magnetic metals and some other magnets set the film's thinning and inner displacements and each slab's far face, which DFT holds as they are. r²SCAN+rVV10 in our DFT code (PAW, 480 eV, dipole correction) relaxed up to 6 Å on each side of the interface, and the same atoms of each slab alone, for up to three pairs of endings. The values are those of the pair with the highest work of separation less the cost of its two cuts, which is the potential's less what the bare slabs gain in DFT. Band edges are those of the unstrained bulk crystals in HSE06, plus any spin–orbit shift from r²SCAN in VASP, lined up by the atoms' potentials in each slab's middle, and followed to the interface along any field there.", "check_against_measurements": {"summary": "The valence offsets were compared with published measurements on 103 pairs, whatever face was measured, and the conduction offsets on 40, many of them derived from measured gaps. They were 0.91 and 0.93 eV off (root mean square). Half of the valence offsets were within 0.38 eV, but 19 missed by over 1 eV, and the worst by 3.9 eV. Sorted afterwards, those with a face that is said to be made neutral by a partly filled plane, or with a warning of a field, did no better than predicting no change, and those with a gap of over 6 eV were about 1.2 eV off. The work and the dipole are unchecked. About a fifth of the library was added after this comparison: most of its magnets, ordered alloys and semimetals, every crystal of over 24 atoms, and those with Pr, Nd or a noble gas.", "properties": {"valence offset": {"bar": "missed, with a mean error in a change of 0.92 eV, against a bar of 0.35 and 1.76 for predicting no change", "least_change_taken_as_resolved": "0.95 eV"}, "conduction offset": {"bar": "missed, with a mean error in a change of 0.70 eV, against a bar of 0.35 and 1.42 for predicting no change", "least_change_taken_as_resolved": "0.95 eV"}}}, "known_limit": "Our DFT code often warns that a k-mesh, which is shifted off Γ, lacks the crystal's symmetry. For 107 bulk crystals with that warning, the HSE06 gaps were within 0.1 eV of VASP's. Its effect on the slabs is untested.", "warnings": ["Nothing tests how far the two crystals would react in time, or whether this interface could be grown. Other faces, endings or oxygen contents can give very different values."], "caution": "Some of these results are doubtful; see the notes after them.", "substrate": {"formula": "GaAs", "space_group": "F-43m", "lattice_lengths_A": [5.65, 5.65, 5.65], "face": "(100)", "cells_in_the_ending": 2, "outer_planes_before_relaxing": "Ga, As₂ at 1.4 Å, Ga₂ at 2.8 Å", "on_the_relaxed_bare_face": "each element's outermost atom lies at a depth of 0.0 Å for Ga and 0.1 Å for As", "hse06_gap_eV": 1.31, "r2scan_rvv10_gap_without_spin_orbit_coupling_eV": 1.02, "spin_orbit_coupling_included": true, "bare_ionisation_energy_eV": 4.86, "bare_electron_affinity_eV": 3.55}, "film": {"formula": "SrMoO4", "space_group": "I4_1/a", "lattice_lengths_A": [5.392, 5.392, 11.893], "face": "(001)", "cells_in_the_ending": 1, "outer_planes_before_relaxing": "O₂, SrMo at 1.0 Å, O₂ at 2.0 Å, O₂ at 3.0 Å", "on_the_relaxed_bare_face": "each element's outermost atom lies at a depth of 0.0 Å for O, 1.0 Å for Mo and 1.0 Å for Sr", "note": "The lattice lengths are the unstrained crystal's, and the bare levels the strained film's.", "hse06_gap_eV": 5.18, "r2scan_rvv10_gap_without_spin_orbit_coupling_eV": 4.1, "spin_orbit_coupling_included": true, "bare_ionisation_energy_eV": 8.2, "bare_electron_affinity_eV": 3.02}, "fit": "1 cell of SrMoO₄(001) on 2 of GaAs(100), with [010] along [001], in 31.9 Å² and 74 atoms; the film is strained by +4.8% and +4.8% in the plane and −4.0% along its normal", "values": {"valence_offset_eV": -4.43, "conduction_offset_eV": -0.55, "work_of_separation_J_per_m2": 0.81, "shortest_distance_across_A": 2.08, "interface_dipole_eV": -1.08, "alignment": "staggered (type II), with the lower conduction edge in SrMoO₄ and the higher valence edge in GaAs"}, "standard_errors": {}, "definitions": {"valence_offset_eV": "The film's valence edge less the substrate's.", "conduction_offset_eV": "The film's conduction edge less the substrate's.", "work_of_separation_J_per_m2": "The energy to part the interface into two relaxed slabs, with the film still strained.", "shortest_distance_across_A": "The shortest distance between an atom of the substrate and one of the film.", "interface_dipole_eV": "How far joining raises the film's levels against the substrate's, from where a common vacuum level puts them."}, "search": ["the learned potential PET-MAD, with D3's dispersion, relaxed 32 placings of 2 pairs of endings, and has a work of separation of 0.85 J/m² for this one", "GaAs(100) is made neutral by a partly filled outer plane, and ends, before relaxing and in 2 cells of its face, in Ga, As₂ at 1.4 Å, Ga₂ at 2.8 Å", "SrMoO₄ ends, before relaxing and in one cell of its face, in O₂, SrMo at 1.0 Å, O₂ at 2.0 Å, O₂ at 3.0 Å"], "other_endings": ["in the same DFT with GaAs ending in As, Ga₂ at 1.4 Å, As₂ at 2.8 Å, which ranks 0.66 J/m² behind: valence offset −3.23 eV, conduction offset +0.64 eV, dipole −1.01 eV and work of separation 0.52 J/m², with a bare ionisation energy of 5.98 eV for GaAs and O–Ga nearest across (its joined cell's furthest atom, of O, moved 0.82 Å; less sure, for states deep in a bare slab's gap)"], "bonding": "shortest distance across 2.08 Å (O–Ga, the film's atom first); contacts within 1.17 times their covalent radii and 0.7 Å of both atoms' shortest: O–Ga 6.3 per nm² at 2.08 Å, Sr–As 6.3 per nm² at 3.39 Å", "structure": {"cell_A": [[3.995, 3.995, 0.0], [-3.995, 3.995, 0.0], [0.0, 0.0, 56.0]], "symbols": "Ga As As Ga Ga As As Ga Ga As As Ga Ga As As Ga Ga As As Ga Ga As As Ga Ga As As Ga Ga As As Ga O O Sr Mo O O O O Sr Mo O O O O Sr Mo O O O O Sr Mo O O O O Sr Mo O O O O Sr Mo O O O O Sr Mo O O", "substrate_atoms": 32, "positions_from_the_learned_potential_A": [[-3.99, 3.99, 7.52], [-0.0, 5.7, 7.61], [-0.01, 2.29, 7.61], [1.99, 2.0, 9.12], [1.99, 5.99, 9.12], [-2.0, 3.99, 10.57], [2.0, 3.99, 10.56], [0.0, 0.0, 11.97], [-0.0, 3.99, 11.97], [-0.0, 5.99, 13.39], [-0.0, 2.0, 13.39], [2.0, 2.0, 14.8], [-2.0, 2.0, 14.8], [-2.0, 3.99, 16.21], [2.0, 3.99, 16.21], [0.0, 0.0, 17.62], [-0.0, 3.99, 17.62], [-0.0, 5.99, 19.04], [-0.0, 2.0, 19.04], [2.0, 2.0, 20.45], [-2.0, 2.0, 20.45], [-2.0, 3.99, 21.86], [2.0, 3.99, 21.86], [-0.0, 0.0, 23.3], [0.0, 4.0, 23.27], [-0.03, 5.98, 24.68], [0.03, 2.02, 24.68], [1.99, 2.0, 26.18], [-2.0, 2.0, 26.04], [-2.29, 3.91, 27.54], [2.28, 4.09, 27.54], [-0.0, 4.0, 28.19], [1.78, 4.56, 48.48], [-1.77, 3.44, 48.48], [2.0, 2.01, 47.49], [-2.0, 2.01, 47.51], [0.45, 6.31, 46.62], [-0.44, 1.7, 46.62], [1.48, 3.66, 45.66], [-1.48, 4.35, 45.66], [-0.0, 0.01, 44.72], [0.0, 4.0, 44.72], [0.36, 5.44, 43.74], [-0.36, 2.56, 43.74], [-2.35, 4.54, 42.82], [2.35, 3.46, 42.82], [-2.0, 2.01, 41.85], [2.0, 2.01, 41.85], [0.54, 2.36, 40.88], [-0.54, 5.65, 40.88], [-2.54, 3.65, 39.96], [2.54, 4.35, 39.96], [0.0, 4.0, 38.99], [0.0, 0.01, 38.99], [0.35, 1.47, 38.03], [-0.35, 6.54, 38.03], [1.65, 4.54, 37.11], [-1.64, 3.46, 37.11], [2.0, 2.01, 36.14], [-2.0, 2.01, 36.14], [0.54, 6.35, 35.17], [-0.54, 1.66, 35.17], [1.47, 3.61, 34.2], [-1.46, 4.4, 34.2], [-0.0, 0.01, 33.33], [0.0, 4.0, 33.27], [0.4, 5.44, 32.29], [-0.4, 2.57, 32.29], [-2.42, 4.57, 31.3], [2.42, 3.44, 31.3], [-2.0, 2.01, 30.41], [2.0, 2.01, 30.36], [0.45, 2.48, 29.51], [-0.45, 5.53, 29.51]], "relaxed_positions_A": [[-3.99, 3.99, 7.52], [-0.0, 5.7, 7.61], [-0.01, 2.29, 7.61], [1.99, 2.0, 9.12], [1.99, 5.99, 9.12], [-2.0, 3.99, 10.57], [2.0, 3.99, 10.56], [0.0, 0.0, 11.97], [0.0, 3.99, 11.97], [0.0, 5.99, 13.39], [0.0, 2.0, 13.39], [2.0, 2.0, 14.8], [-2.0, 2.0, 14.8], [-2.0, 3.99, 16.21], [2.0, 3.99, 16.21], [0.0, 0.0, 17.62], [0.0, 3.99, 17.62], [0.0, 5.99, 19.04], [0.0, 2.0, 19.04], [2.0, 2.0, 20.45], [-2.0, 2.0, 20.45], [-2.0, 3.99, 21.86], [2.0, 3.99, 21.86], [-0.0, 0.0, 23.29], [-0.0, 4.0, 23.26], [-0.03, 5.97, 24.68], [0.03, 2.02, 24.68], [2.0, 2.0, 26.17], [-2.0, 2.0, 26.04], [-2.28, 3.92, 27.56], [2.28, 4.08, 27.56], [-0.0, 4.0, 28.18], [1.78, 4.56, 48.44], [-1.77, 3.44, 48.45], [2.0, 2.01, 47.45], [-2.0, 2.0, 47.47], [0.44, 6.31, 46.58], [-0.44, 1.7, 46.58], [1.48, 3.66, 45.62], [-1.48, 4.35, 45.62], [-0.0, 0.01, 44.69], [-0.0, 4.0, 44.68], [0.36, 5.44, 43.7], [-0.36, 2.56, 43.7], [-2.35, 4.54, 42.78], [2.35, 3.46, 42.78], [-2.0, 2.0, 41.81], [2.0, 2.0, 41.81], [0.54, 2.36, 40.84], [-0.54, 5.65, 40.84], [-2.54, 3.65, 39.93], [2.54, 4.35, 39.92], [-0.0, 4.0, 38.96], [-0.0, 0.01, 38.96], [0.35, 1.46, 37.99], [-0.35, 6.54, 37.99], [1.65, 4.54, 37.07], [-1.65, 3.46, 37.07], [2.0, 2.0, 36.1], [-2.0, 2.0, 36.1], [0.54, 6.35, 35.13], [-0.54, 1.66, 35.13], [1.46, 3.61, 34.21], [-1.46, 4.4, 34.21], [-0.0, 0.01, 33.24], [0.0, 4.0, 33.27], [0.41, 5.43, 32.3], [-0.41, 2.57, 32.3], [-2.41, 4.58, 31.28], [2.41, 3.43, 31.28], [-2.0, 2.0, 30.34], [2.0, 2.0, 30.31], [0.43, 2.46, 29.52], [-0.43, 5.54, 29.52]], "largest_force_eV_per_A": 0.028}, "notes_on_the_results": {"warnings": ["GaAs's bare levels, and so the dipole, are those of its partly filled plane, and may be far from a real surface's. So may the line-up, where the crystals hardly bond.", "In the slab of SrMoO₄, the elements' potentials have shifted from the bulk's by amounts that differ by 0.50 eV, and their mean places its edges."]}, "run_times": ["structure search with the learned potential PET-MAD and D3 (74 atoms): 180 s on 16 vCPUs (AMD EPYC).", "r²SCAN+rVV10 potentials and edges of a bulk crystal in our DFT code, 2 runs (2 to 12 atoms): 9 to 10 s each on 16 vCPUs (Intel Xeon).", "HSE06 band edges of a bulk crystal in our DFT code, 2 runs (2 to 12 atoms): 11 s each on 16 vCPUs (AMD EPYC, Intel Xeon).", "r²SCAN+rVV10 relaxation of a slab in our DFT code, 5 runs (32 to 74 atoms): 48 to 305 s each on 16 vCPUs (AMD EPYC, Intel Xeon).", "r²SCAN+rVV10 single point of a slab in our DFT code, 5 runs (32 to 74 atoms): 21 to 64 s each on 16 vCPUs (AMD EPYC, Intel Xeon)."]}